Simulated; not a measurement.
{"formula": "KBaAsS3", "space_group": "P2_1/c", "property": "Bader charges", "method": {"name": "r²SCAN+rVV10, with Bader's analysis of the density", "program": "our DFT code", "known_error": "In our tests on over 100 crystals, our DFT code's and VASP's mean charges of an element differed by 0.01 e in the median, and by about 0.3 e at most, in perchlorates, where our DFT code's match a calculation with all the electrons."}, "notes": ["Sites are numbered by element in the order of the structure's list, and are given only where an element's atoms differ by 0.05 e or more.", "A Bader charge is not an oxidation state: in a salt it's usually smaller, and in an alloy it also counts how the atoms share the space.", "Our own script averages the atoms' charges, and gives any maximum of the density on a bond between two like atoms of a non-metal or metalloid to those atoms.", "The remaining notes are on the crystal's structure and ground state.", "The gap in r²SCAN+rVV10 is typically 20 to 30% too narrow, by our tests."], "values": {"mean_charges_e": {"K": 0.84, "Ba": 1.49, "As": 0.74, "S": -1.02}, "charges_of_unlike_sites_e": {"S1": -0.99, "S2": -1.0, "S3": -1.07}, "mean_basin_volumes_Å3": {"K": 22.0, "Ba": 26.0, "As": 22.5, "S": 32.4}}, "structure": {"cell": {"a": 8.872, "b": 8.87, "c": 8.946, "beta": 107.76}, "sites": [["K", "4e", 0.0957, 0.0963, 0.207], ["Ba", "4e", 0.4223, 0.7179, 0.4663], ["As", "4e", 0.2537, 0.0374, 0.6416], ["S", "4e", 0.1482, 0.694, 0.1031], ["S", "4e", 0.2245, 0.0959, 0.8748], ["S", "4e", 0.4768, 0.012, 0.2777]], "relaxed_in": "r²SCAN+rVV10", "starting_structure": "a guess, made by putting other elements into another crystal's structure, and relaxing or resizing it with learned potentials"}, "ground_state": {"method": "r²SCAN+rVV10", "program": "our DFT code", "energy_above_hull_meV_per_atom": 0, "magnetic_order": "none"}, "run_times": {"this_property": ["Our DFT code, r²SCAN+rVV10 single point with Bader charges (24 atoms, 72 k-points): 22 s on 16 vCPUs (Intel Xeon)."]}}